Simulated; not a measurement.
{"series": "Single impacts of Ar at 35 eV on bare Si(100), with buckled dimers (p(2×2)), after adding 13.5 F per nm², along the normal", "what_changes": "the aim", "about": "These values are gathered from the members' own records, and the series may have further members that aren't given here. A pair of members is compared in the methods that have both. The methods disagree on it if two put it in opposite orders, each by more than any stated margin, and it's otherwise too close to tell if one is within that margin. Signs are counted likewise. A percentage is null where the mean size is within the margin. Agreement between methods doesn't show that they're right.", "quantities": [{"quantity": "the share of its energy that the projectile takes away, in %", "methods_and_checks": ["Each value is from one trajectory of a neutral atom into a slab at rest, by Born–Oppenheimer dynamics in VASP in the functional that is named. It hasn't been checked against measurements. The periodic cells are small, which can change what leaves and the damage. Such cells were tested against much larger ones with Ar, on a learned potential. Where either cell lost an atom off its top, both lost as many in about 70%. The counts of broken bonds differed by 28% of their mean. Bonds are judged by distance."], "members": [{"member": "a point 0.1 Å from the highest Si atom", "note": "In r²SCAN: The Ar is reflected, and keeps 2.25 eV (6.4% of its energy). Nothing else leaves within 421 fs. Once relaxed, atoms of the slab that have moved by over 1 Å: 5 F (the deepest began 1.0 Å beneath the host's top), of which 1 took a like atom's place. The furthest move is 2.05 Å. Bonds between its remaining atoms that are broken: 2 Si–F. New ones: 2 Si–F (1.67 to 1.75 Å).", "r²SCAN": 6.4}, {"member": "a point 0.1 Å from the highest atom, which is F", "note": "In r²SCAN: The Ar is reflected, and keeps 1.10 eV (3.1% of its energy). Nothing else leaves within 531 fs. The impact reaches the slab's back, so the slab wasn't relaxed. Its own record lists a doubt.", "r²SCAN": 3.1}, {"member": "a point 0.1 Å from the middle of the widest gap between the top atoms", "note": "In r²SCAN: The Ar is reflected, and keeps 0.65 eV (1.9% of its energy). Knocked off the top: SiF₂. Once relaxed, atoms of the slab that have moved by over 1 Å: 2 Si and 1 F (the deepest began 6.2 Å beneath the host's top). The furthest move is 4.34 Å. Bonds between its remaining atoms that are broken: 5 Si–Si. New ones: 7 Si–Si and 1 Si–F (1.61 to 2.68 Å). Its own record lists a doubt.", "r²SCAN": 1.9}, {"member": "point 1 of an evenly scattered sequence", "note": "In r²SCAN: The Ar is reflected, and keeps 0.99 eV (2.8% of its energy). Knocked off the top: SiF₂. Once relaxed, atoms of the slab that have moved by over 1 Å: 1 Si and 7 F (the deepest began 0.8 Å beneath the host's top), of which 2 took a like atom's place (2 with no change of bonds, as when a group turns). The furthest move is 4.17 Å. Bonds between its remaining atoms that are broken: 2 Si–F and 1 Si–Si. New ones: 3 Si–F and 1 Si–Si (1.72 to 2.41 Å).", "r²SCAN": 2.8}]}, {"quantity": "the projectile's greatest depth beneath the host's highest atom, in Å", "methods_and_checks": ["Each value is from one trajectory of a neutral atom into a slab at rest, by Born–Oppenheimer dynamics in VASP in the functional that is named. It hasn't been checked against measurements."], "members": [{"member": "a point 0.1 Å from the highest Si atom", "r²SCAN": -1.19}, {"member": "a point 0.1 Å from the highest atom, which is F", "note": "Its own record lists a doubt.", "r²SCAN": -0.01}, {"member": "a point 0.1 Å from the middle of the widest gap between the top atoms", "note": "Its own record lists a doubt.", "r²SCAN": 3.54}, {"member": "point 1 of an evenly scattered sequence", "r²SCAN": -0.47}]}, {"quantity": "the greatest kinetic energy of any of the slab's atoms, in eV", "methods_and_checks": ["Each value is from one trajectory of a neutral atom into a slab at rest, by Born–Oppenheimer dynamics in VASP in the functional that is named. It hasn't been checked against measurements."], "members": [{"member": "a point 0.1 Å from the highest Si atom", "r²SCAN": 13.3}, {"member": "a point 0.1 Å from the highest atom, which is F", "note": "Its own record lists a doubt.", "r²SCAN": 25.65}, {"member": "a point 0.1 Å from the middle of the widest gap between the top atoms", "note": "Its own record lists a doubt.", "r²SCAN": 15.58}, {"member": "point 1 of an evenly scattered sequence", "r²SCAN": 12.8}]}, {"quantity": "the potential energy at the step with the greatest force on the projectile, in eV", "methods_and_checks": ["Single points in VASP on structures from one r²SCAN trajectory for each member, counted from the slab at rest and the projectile far away. All the methods share those structures, and what an impact leaves is partly chance, so their agreement doesn't make a jump between members a trend. No such energy has been checked against a measurement."], "members": [{"member": "a point 0.1 Å from the highest Si atom", "r²SCAN": 18.11, "r²SCAN+rVV10": 17.97, "PBEsol": 17.35, "RPBE": 18.66}, {"member": "a point 0.1 Å from the highest atom, which is F", "note": "Its own record lists a doubt.", "r²SCAN": 13.3, "r²SCAN+rVV10": 13.19, "PBEsol": 12.64, "RPBE": 13.54}, {"member": "a point 0.1 Å from the middle of the widest gap between the top atoms", "note": "Its own record lists a doubt.", "r²SCAN": 18.2, "r²SCAN+rVV10": 18.0, "PBEsol": 16.95, "RPBE": 18.45}, {"member": "point 1 of an evenly scattered sequence", "r²SCAN": 11.65, "r²SCAN+rVV10": 11.54, "PBEsol": 11.15, "RPBE": 11.99}], "agreement": {"margin": 0.2, "all methods": {"on_each_member's_sign": {"agree": 4, "disagree": 0}, "on_each_pair's_order": {"agree": 5, "disagree": 0, "too_close_to_tell": 1}}, "r²SCAN+rVV10 against r²SCAN": {"on_each_member's_sign": {"agree": 4, "disagree": 0}, "on_each_pair's_order": {"agree": 5, "disagree": 0, "too_close_to_tell": 1}, "mean_difference": -0.14, "mean_absolute_difference_as_percent_of_the_mean_size": 0.9, "mean_absolute_difference_in_changes_between_members_as_percent_of_their_mean_size": 1.2}, "PBEsol against r²SCAN": {"on_each_member's_sign": {"agree": 4, "disagree": 0}, "on_each_pair's_order": {"agree": 5, "disagree": 0, "too_close_to_tell": 1}, "mean_difference": -0.792, "mean_absolute_difference_as_percent_of_the_mean_size": 5.2, "mean_absolute_difference_in_changes_between_members_as_percent_of_their_mean_size": 9.6}, "RPBE against r²SCAN": {"on_each_member's_sign": {"agree": 4, "disagree": 0}, "on_each_pair's_order": {"agree": 5, "disagree": 0, "too_close_to_tell": 1}, "mean_difference": 0.345, "mean_absolute_difference_as_percent_of_the_mean_size": 2.3, "mean_absolute_difference_in_changes_between_members_as_percent_of_their_mean_size": 4.2}}}, {"quantity": "the lasting energy of the relaxed slab and of all that left it, in eV", "methods_and_checks": ["Single points in VASP on structures from one r²SCAN trajectory for each member, counted from the slab at rest and the projectile far away. All the methods share those structures, and what an impact leaves is partly chance, so their agreement doesn't make a jump between members a trend. No such energy has been checked against a measurement. The periodic cells are small, which can change what leaves and the damage. Such cells were tested against much larger ones with Ar, on a learned potential. Where either cell lost an atom off its top, both lost as many in about 70%. The counts of broken bonds differed by 28% of their mean. Bonds are judged by distance."], "members": [{"member": "a point 0.1 Å from the highest Si atom", "note": "One k-point couples the damage to its periodic images, so each method's value includes +0.02 eV, by which a shifted 2×2 mesh changes r²SCAN's on the same structures.", "r²SCAN": 2.55, "r²SCAN+rVV10": 2.51, "PBEsol": 2.22, "RPBE": 2.43}, {"member": "a point 0.1 Å from the highest atom, which is F", "note": "The impact reaches the slab's back, so the slab wasn't relaxed. Its own record lists a doubt."}, {"member": "a point 0.1 Å from the middle of the widest gap between the top atoms", "note": "One k-point couples the damage to its periodic images, so each method's value includes +0.28 eV, by which a shifted 2×2 mesh changes r²SCAN's on the same structures. Its own record lists a doubt.", "r²SCAN": 8.66, "r²SCAN+rVV10": 8.88, "PBEsol": 7.33, "RPBE": 7.15}, {"member": "point 1 of an evenly scattered sequence", "note": "One k-point couples the damage to its periodic images, so each method's value includes +0.01 eV, by which a shifted 2×2 mesh changes r²SCAN's on the same structures.", "r²SCAN": 5.68, "r²SCAN+rVV10": 5.89, "PBEsol": 5.02, "RPBE": 4.59}], "agreement": {"margin": 0.3, "all methods": {"on_each_member's_sign": {"agree": 3, "disagree": 0}, "on_each_pair's_order": {"agree": 3, "disagree": 0}}, "r²SCAN+rVV10 against r²SCAN": {"on_each_member's_sign": {"agree": 3, "disagree": 0}, "on_each_pair's_order": {"agree": 3, "disagree": 0}, "mean_difference": 0.13, "mean_absolute_difference_as_percent_of_the_mean_size": 2.8, "mean_absolute_difference_in_changes_between_members_as_percent_of_their_mean_size": 4.3}, "PBEsol against r²SCAN": {"on_each_member's_sign": {"agree": 3, "disagree": 0}, "on_each_pair's_order": {"agree": 3, "disagree": 0}, "mean_difference": -0.773, "mean_absolute_difference_as_percent_of_the_mean_size": 13.7, "mean_absolute_difference_in_changes_between_members_as_percent_of_their_mean_size": 16.4}, "RPBE against r²SCAN": {"on_each_member's_sign": {"agree": 3, "disagree": 0}, "on_each_pair's_order": {"agree": 3, "disagree": 0}, "mean_difference": -0.907, "mean_absolute_difference_as_percent_of_the_mean_size": 16.1, "mean_absolute_difference_in_changes_between_members_as_percent_of_their_mean_size": 22.7}}}]}